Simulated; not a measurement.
{"series": "Core-level shifts of the host's atoms around a guest on a site of Al next to a vacancy of N in wurtzite AlN", "what_changes": "the guest and the charge, and with them at times the shape or the kind of site", "about": "These values are gathered from the members' own records, and the series may have further members that aren't given here. A pair of members is compared in the methods that have both. The methods disagree on it if two put it in opposite orders, each by more than any stated margin, and it's otherwise too close to tell if one is within that margin. Signs are counted likewise. A percentage is null where the mean size is within the margin. Agreement between methods doesn't show that they're right.", "quantities": [{"quantity": "the N 1s shift of any N that is bonded to H, or else of the defect's own N, or else of the one whose bonds it changes most, or if our count of bonds finds none, of the one within 5.5 Å that has the largest initial-state shift, against its own site in the perfect crystal (or, if it's on none, the mean of the sites), in eV", "methods_and_checks": ["Each is a ΔSCF shift in VASP, with a whole core hole, on r²SCAN's structure in a cell of 160 sites, and is positive for a higher binding energy. A small v is a vacancy. This method missed its lab check: r²SCAN's shifts of hosts' atoms were a mean 56% off those measured for the same bonds at surfaces, at interfaces and in films, mostly too large at charged defects and too small at neutral ones, and its shifts of guests were 89% off. That of Si–H in silicon had the wrong sign, and no metal's line was checked."], "members": [{"member": "B_Al–v_N(+1)", "note": "The N is on or near a site of its own, 1.5 Å from the nearest part of the defect, and has 1 B at 1.53 Å and 3 Al at 1.96 to 1.98 Å.", "r²SCAN": 1.27, "HSE06": 1.29, "PBEsol": 1.22}, {"member": "B_Al–v_N(+3)", "note": "The N is on or near a site of its own, 1.5 Å from the nearest part of the defect, and has 1 B at 1.53 Å and 3 Al at 1.97 to 1.98 Å.", "r²SCAN": 2.1, "HSE06": 2.12, "PBEsol": 2.04}, {"member": "B_Al–v_N(-1)", "note": "The N is on or near a site of its own, 1.5 Å from the nearest part of the defect, and has 1 B at 1.55 Å and 3 Al at 1.90 to 1.94 Å. Another N's initial-state shift in r²SCAN is the other way, -1.83 eV against this one's +0.13.", "r²SCAN": 0.01, "HSE06": 0.02, "PBEsol": 0.01}, {"member": "Be_Al–v_N(+2)", "note": "The N is on or near a site of its own, 1.7 Å from the nearest part of the defect, and has 1 Be at 1.70 Å and 3 Al at 1.87 to 1.90 Å.", "r²SCAN": 0.63, "HSE06": 0.64, "PBEsol": 0.64}, {"member": "Be_Al–v_N(0)", "note": "The N is on or near a site of its own, 1.7 Å from the nearest part of the defect, and has 1 Be at 1.71 Å and 3 Al at 1.88 Å. Another N's initial-state shift in r²SCAN is the other way, +0.15 eV against this one's -0.17.", "r²SCAN": -0.23, "HSE06": -0.22, "PBEsol": -0.21}, {"member": "Ca_Al–v_N(+2)", "note": "The N is on or near a site of its own, 2.2 Å from the nearest part of the defect, and has 3 Al at 1.83 to 1.84 Å and 1 Ca at 2.21 Å. Another N's initial-state shift in r²SCAN is the other way, +1.74 eV against this one's -0.11.", "r²SCAN": -0.22, "HSE06": -0.23, "PBEsol": -0.15}, {"member": "Ca_Al–v_N(-2)", "note": "The N is on or near a site of its own, 2.2 Å from the nearest part of the defect, and has 3 Al at 1.82 to 1.84 Å and 1 Ca at 2.23 Å.", "r²SCAN": -1.94, "HSE06": -1.94, "PBEsol": -1.84}, {"member": "Ca_Al–v_N(0)", "note": "The N is on or near a site of its own, 2.2 Å from the nearest part of the defect, and has 3 Al at 1.83 to 1.84 Å and 1 Ca at 2.20 Å. Another N's initial-state shift in r²SCAN is the other way, +0.57 eV against this one's -0.96.", "r²SCAN": -1.02, "HSE06": -1.03, "PBEsol": -0.95}, {"member": "Ga_Al–v_N(+1)", "note": "The N is on or near a site of its own, 2.0 Å from the nearest part of the defect, and has 3 Al at 1.88 to 1.90 Å and 1 Ga at 1.96 Å.", "r²SCAN": 0.43, "HSE06": 0.46, "PBEsol": 0.45}, {"member": "Ga_Al–v_N(+3)", "note": "The N is on or near a site of its own, 1.9 Å from the nearest part of the defect, and has 1 Ga at 1.86 Å and 3 Al at 1.89 to 1.93 Å.", "r²SCAN": 1.72, "HSE06": 1.75, "PBEsol": 1.69}, {"member": "Ga_Al–v_N(-1)", "note": "The N is on or near a site of its own, 2.0 Å from the nearest part of the defect, and has 3 Al at 1.86 to 1.87 Å and 1 Ga at 2.04 Å.", "r²SCAN": -0.86, "HSE06": -0.85, "PBEsol": -0.82}, {"member": "Ge_Al–v_N(+2)", "note": "The N is on or near a site of its own, 1.9 Å from the nearest part of the defect, and has 3 Al at 1.91 to 1.93 Å and 1 Ge at 1.92 Å.", "r²SCAN": 1.3, "HSE06": 1.33, "PBEsol": 1.28}, {"member": "Ge_Al–v_N(-2)", "note": "The N is on or near a site of its own, 1.8 Å from the nearest part of the defect, and has 3 Al at 1.87 to 1.88 Å and 1 Ge at 2.34 Å.", "r²SCAN": -1.64, "HSE06": -1.62, "PBEsol": -1.57}, {"member": "Ge_Al–v_N(0)", "note": "The N is on or near a site of its own, 2.0 Å from the nearest part of the defect, and has 3 Al at 1.88 to 1.89 Å and 1 Ge at 1.97 Å.", "r²SCAN": -0.12, "HSE06": -0.11, "PBEsol": -0.11}, {"member": "Hf_Al–v_N(-2)", "note": "The N is on or near a site of its own, 2.2 Å from the nearest part of the defect, and has 3 Al at 1.85 to 1.89 Å and 1 Hf at 2.18 Å.", "r²SCAN": -1.31, "HSE06": -1.3, "PBEsol": -1.2}, {"member": "Li_Al–v_N(+1)", "note": "The N is on or near a site of its own, 1.9 Å from the nearest part of the defect, and has 3 Al at 1.81 to 1.84 Å and 1 Li at 1.92 Å. Another N's initial-state shift in r²SCAN is the other way, +1.23 eV against this one's -0.80.", "r²SCAN": -0.86, "HSE06": -0.87, "PBEsol": -0.79}, {"member": "Li_Al–v_N(-1)", "note": "The N is on or near a site of its own, 2.0 Å from the nearest part of the defect, and has 3 Al at 1.82 to 1.83 Å and 1 Li at 1.97 Å.", "r²SCAN": -1.63, "HSE06": -1.64, "PBEsol": -1.55}, {"member": "Mg_Al–v_N(+2)", "note": "The N is on or near a site of its own, 2.0 Å from the nearest part of the defect, and has 3 Al at 1.83 to 1.88 Å and 1 Mg at 1.98 Å.", "r²SCAN": 0.32, "HSE06": 0.32, "PBEsol": 0.33}, {"member": "Mg_Al–v_N(0)", "note": "The N is on or near a site of its own, 2.0 Å from the nearest part of the defect, and has 3 Al at 1.84 to 1.85 Å and 1 Mg at 2.01 Å.", "r²SCAN": -0.71, "HSE06": -0.72, "PBEsol": -0.67}, {"member": "Sc_Al–v_N(+1)", "note": "The N is on or near a site of its own, 2.0 Å from the nearest part of the defect, and has 3 Al at 1.87 to 1.88 Å and 1 Sc at 2.02 Å.", "r²SCAN": 0.13, "HSE06": 0.14, "PBEsol": 0.16}, {"member": "Sc_Al–v_N(+3)", "note": "The N is on or near a site of its own, 2.0 Å from the nearest part of the defect, and has 3 Al at 1.88 to 1.89 Å and 1 Sc at 2.00 Å.", "r²SCAN": 1.03, "HSE06": 1.04, "PBEsol": 1.04}, {"member": "Si_Al–v_N(0)", "note": "The N is on or near a site of its own, 1.8 Å from the nearest part of the defect, and has 1 Si at 1.85 Å and 3 Al at 1.91 to 1.93 Å. Another N's initial-state shift in r²SCAN is the other way, -0.26 eV against this one's +0.53.", "r²SCAN": 0.28, "HSE06": 0.27, "PBEsol": 0.27}, {"member": "Y_Al–v_N(+1)", "note": "The N is on or near a site of its own, 2.2 Å from the nearest part of the defect, and has 3 Al at 1.87 Å and 1 Y at 2.19 Å.", "r²SCAN": 0.02, "HSE06": 0.04, "PBEsol": 0.06}, {"member": "Y_Al–v_N(+3)", "note": "The N is on or near a site of its own, 2.1 Å from the nearest part of the defect, and has 3 Al at 1.87 to 1.88 Å and 1 Y at 2.14 Å.", "r²SCAN": 0.82, "HSE06": 0.83, "PBEsol": 0.86}, {"member": "Zn_Al–v_N(+2)", "note": "The N is on or near a site of its own, 1.9 Å from the nearest part of the defect, and has 3 Al at 1.85 to 1.88 Å and 1 Zn at 1.93 Å.", "r²SCAN": 0.47, "HSE06": 0.46, "PBEsol": 0.5}, {"member": "Zn_Al–v_N(-2)", "note": "The N is on or near a site of its own, 2.1 Å from the nearest part of the defect, and has 3 Al at 1.83 to 1.86 Å and 1 Zn at 2.08 Å.", "r²SCAN": -1.78, "HSE06": -1.78, "PBEsol": -1.69}, {"member": "Zn_Al–v_N(0)", "note": "The N is on or near a site of its own, 2.0 Å from the nearest part of the defect, and has 3 Al at 1.85 to 1.86 Å and 1 Zn at 2.02 Å. Another N's initial-state shift in r²SCAN is the other way, +0.29 eV against this one's -0.31.", "r²SCAN": -0.54, "HSE06": -0.54, "PBEsol": -0.47}, {"member": "Zr_Al–v_N(-2)", "note": "The N is on or near a site of its own, 2.2 Å from the nearest part of the defect, and has 3 Al at 1.85 to 1.88 Å and 1 Zr at 2.22 Å.", "r²SCAN": -1.41, "HSE06": -1.4, "PBEsol": -1.3}], "agreement": {"margin": 0.1, "all methods": {"on_each_member's_sign": {"agree": 26, "disagree": 0, "too_close_to_tell": 2}, "on_each_pair's_order": {"agree": 367, "disagree": 0, "too_close_to_tell": 11}}, "HSE06 against r²SCAN": {"on_each_member's_sign": {"agree": 26, "disagree": 0, "too_close_to_tell": 2}, "on_each_pair's_order": {"agree": 368, "disagree": 0, "too_close_to_tell": 10}, "mean_difference": 0.00714, "mean_absolute_difference_as_percent_of_the_mean_size": 1.4, "mean_absolute_difference_in_changes_between_members_as_percent_of_their_mean_size": 1.2}, "PBEsol against r²SCAN": {"on_each_member's_sign": {"agree": 26, "disagree": 0, "too_close_to_tell": 2}, "on_each_pair's_order": {"agree": 367, "disagree": 0, "too_close_to_tell": 11}, "mean_difference": 0.0346, "mean_absolute_difference_as_percent_of_the_mean_size": 5.3, "mean_absolute_difference_in_changes_between_members_as_percent_of_their_mean_size": 4.1}}}, {"quantity": "the Al 2p shift of the defect's own Al, or else of the one whose bonds it changes most, or if our count of bonds finds none, of the one within 5.5 Å that has the largest initial-state shift, against its own site in the perfect crystal (or, if it's on none, the mean of the sites), in eV", "methods_and_checks": ["Each is a ΔSCF shift in VASP, with a whole core hole, on r²SCAN's structure in a cell of 160 sites, and is positive for a higher binding energy. A small v is a vacancy. This method missed its lab check: r²SCAN's shifts of hosts' atoms were a mean 56% off those measured for the same bonds at surfaces, at interfaces and in films, mostly too large at charged defects and too small at neutral ones, and its shifts of guests were 89% off. That of Si–H in silicon had the wrong sign, and no metal's line was checked. In our tests on a few gas molecules, the frozen core of this PAW file for Al put two Al 2p shifts a mean 0.15 eV (12%) off all-electron ΔSCF's in PySCF."], "members": [{"member": "B_Al–v_N(+1)", "note": "The Al is on or near a site of its own, 1.9 Å from the nearest part of the defect, and has 3 N at 1.88 to 1.90 Å.", "r²SCAN": 0.35, "HSE06": 0.42, "PBEsol": 0.41}, {"member": "B_Al–v_N(+3)", "note": "The Al is on or near a site of its own, 2.6 Å from the nearest part of the defect, and has 4 N at 1.82 to 2.21 Å and 2 Al at 2.64 Å.", "r²SCAN": 1.67, "HSE06": 1.71, "PBEsol": 1.64}, {"member": "B_Al–v_N(-1)", "note": "The Al is on or near a site of its own, 1.7 Å from the nearest part of the defect, and has 3 N at 1.92 to 2.06 Å and 1 B at 2.30 Å.", "r²SCAN": -0.88, "HSE06": -0.8, "PBEsol": -0.82}, {"member": "Be_Al–v_N(+2)", "note": "The Al is on or near a site of its own, 2.6 Å from the nearest part of the defect, and has 4 N at 1.82 to 2.22 Å.", "r²SCAN": 1.35, "HSE06": 1.39, "PBEsol": 1.31}, {"member": "Be_Al–v_N(0)", "note": "The Al is on or near a site of its own, 1.9 Å from the nearest part of the defect, and has 3 N at 1.89 to 1.90 Å.", "r²SCAN": 0.03, "HSE06": 0.1, "PBEsol": 0.08}, {"member": "Ca_Al–v_N(+2)", "note": "The Al is on or near a site of its own, 2.7 Å from the nearest part of the defect, and has 4 N at 1.83 to 2.12 Å and 3 Al at 2.60 to 2.61 Å.", "r²SCAN": 1.37, "HSE06": 1.41, "PBEsol": 1.32}, {"member": "Ca_Al–v_N(-2)", "note": "The Al is on or near a site of its own, 1.9 Å from the nearest part of the defect, and has 3 N at 1.92 to 1.98 Å.", "r²SCAN": -1.72, "HSE06": -1.67, "PBEsol": -1.55}, {"member": "Ca_Al–v_N(0)", "note": "The Al is on or near a site of its own, 1.9 Å from the nearest part of the defect, and has 3 N at 1.85 to 1.90 Å. Another Al's initial-state shift in r²SCAN is the other way, -0.34 eV against this one's +0.54.", "r²SCAN": 0.08, "HSE06": 0.17, "PBEsol": 0.13}, {"member": "Ga_Al–v_N(+1)", "note": "The Al is on or near a site of its own, 2.0 Å from the nearest part of the defect, and has 3 N at 1.86 to 1.87 Å.", "r²SCAN": 0.79, "HSE06": 0.86, "PBEsol": 0.79}, {"member": "Ga_Al–v_N(+3)", "note": "The Al is on or near a site of its own, 2.6 Å from the nearest part of the defect, and has 4 N at 1.83 to 2.20 Å and 3 Al at 2.64 Å.", "r²SCAN": 1.72, "HSE06": 1.76, "PBEsol": 1.67}, {"member": "Ga_Al–v_N(-1)", "note": "The Al is on or near a site of its own, 1.8 Å from the nearest part of the defect, and has 3 N at 1.90 to 1.96 Å.", "r²SCAN": -0.95, "HSE06": -0.92, "PBEsol": -0.84}, {"member": "Ge_Al–v_N(+2)", "note": "The Al is on or near a site of its own, 2.1 Å from the nearest part of the defect, and has 3 N at 1.83 to 1.85 Å.", "r²SCAN": 1.4, "HSE06": 1.48, "PBEsol": 1.37}, {"member": "Ge_Al–v_N(-2)", "note": "The Al is on or near a site of its own, 2.4 Å from the nearest part of the defect, and has 3 N at 1.88 to 1.91 Å and 1 Ge at 2.36 Å.", "r²SCAN": -1.61, "HSE06": -1.57, "PBEsol": -1.51}, {"member": "Ge_Al–v_N(0)", "note": "The Al is on or near a site of its own, 1.8 Å from the nearest part of the defect, and has 3 N at 1.89 to 1.91 Å.", "r²SCAN": -0.18, "HSE06": -0.13, "PBEsol": -0.11}, {"member": "Hf_Al–v_N(-2)", "note": "The Al is on or near a site of its own, 1.8 Å from the nearest part of the defect, and has 3 N at 1.97 to 1.98 Å.", "r²SCAN": -2.1, "HSE06": -2.05, "PBEsol": -1.94}, {"member": "Li_Al–v_N(+1)", "note": "The Al is on or near a site of its own, 2.6 Å from the nearest part of the defect, and has 4 N at 1.81 to 2.24 Å and 1 Al at 2.64 Å.", "r²SCAN": 1.05, "HSE06": 1.09, "PBEsol": 1.01}, {"member": "Li_Al–v_N(-1)", "note": "The Al is on or near a site of its own, 1.9 Å from the nearest part of the defect, and has 3 N at 1.89 to 1.90 Å.", "r²SCAN": -0.29, "HSE06": -0.21, "PBEsol": -0.24}, {"member": "Mg_Al–v_N(+2)", "note": "The Al is on or near a site of its own, 2.6 Å from the nearest part of the defect, and has 4 N at 1.83 to 2.20 Å and 1 Al at 2.63 Å.", "r²SCAN": 1.39, "HSE06": 1.43, "PBEsol": 1.35}, {"member": "Mg_Al–v_N(0)", "note": "The Al is on or near a site of its own, 1.9 Å from the nearest part of the defect, and has 3 N at 1.87 to 1.89 Å. Another Al's initial-state shift in r²SCAN is the other way, -0.24 eV against this one's +0.61.", "r²SCAN": 0.19, "HSE06": 0.27, "PBEsol": 0.22}, {"member": "Sc_Al–v_N(+1)", "note": "The Al is on or near a site of its own, 1.9 Å from the nearest part of the defect, and has 3 N at 1.85 to 1.88 Å.", "r²SCAN": 0.59, "HSE06": 0.68, "PBEsol": 0.61}, {"member": "Sc_Al–v_N(+3)", "note": "The Al is on or near a site of its own, 2.7 Å from the nearest part of the defect, and has 4 N at 1.82 to 2.14 Å and 3 Al at 2.61 to 2.62 Å.", "r²SCAN": 1.73, "HSE06": 1.78, "PBEsol": 1.68}, {"member": "Si_Al–v_N(0)", "note": "The Al is on or near a site of its own, 1.8 Å from the nearest part of the defect, and has 3 N at 1.89 to 1.93 Å.", "r²SCAN": -0.37, "HSE06": -0.31, "PBEsol": -0.28}, {"member": "Y_Al–v_N(+1)", "note": "The Al is on or near a site of its own, 2.0 Å from the nearest part of the defect, and has 3 N at 1.84 to 1.89 Å.", "r²SCAN": 0.53, "HSE06": 0.62, "PBEsol": 0.56}, {"member": "Y_Al–v_N(+3)", "note": "The Al is on or near a site of its own, 2.7 Å from the nearest part of the defect, and has 4 N at 1.83 to 2.10 Å and 3 Al at 2.60 Å.", "r²SCAN": 1.73, "HSE06": 1.77, "PBEsol": 1.67}, {"member": "Zn_Al–v_N(+2)", "note": "The Al is on or near a site of its own, 2.6 Å from the nearest part of the defect, and has 4 N at 1.82 to 2.22 Å and 1 Al at 2.64 Å.", "r²SCAN": 1.39, "HSE06": 1.44, "PBEsol": 1.35}, {"member": "Zn_Al–v_N(-2)", "note": "The Al is on or near a site of its own, 1.9 Å from the nearest part of the defect, and has 3 N at 1.90 to 1.94 Å and 1 Zn at 2.62 Å.", "r²SCAN": -1.79, "HSE06": -1.8, "PBEsol": -1.62}, {"member": "Zn_Al–v_N(0)", "note": "The Al is on or near a site of its own, 1.9 Å from the nearest part of the defect, and has 3 N at 1.87 to 1.88 Å. Another Al's initial-state shift in r²SCAN is the other way, -0.22 eV against this one's +0.67.", "r²SCAN": 0.24, "HSE06": 0.32, "PBEsol": 0.27}, {"member": "Zr_Al–v_N(-2)", "note": "The Al is on or near a site of its own, 1.8 Å from the nearest part of the defect, and has 3 N at 1.97 to 1.98 Å.", "r²SCAN": -2.06, "HSE06": -2.01, "PBEsol": -1.9}], "agreement": {"margin": 0.1, "all methods": {"on_each_member's_sign": {"agree": 26, "disagree": 0, "too_close_to_tell": 2}, "on_each_pair's_order": {"agree": 351, "disagree": 0, "too_close_to_tell": 27}}, "HSE06 against r²SCAN": {"on_each_member's_sign": {"agree": 26, "disagree": 0, "too_close_to_tell": 2}, "on_each_pair's_order": {"agree": 351, "disagree": 0, "too_close_to_tell": 27}, "mean_difference": 0.0564, "mean_absolute_difference_as_percent_of_the_mean_size": 5.4, "mean_absolute_difference_in_changes_between_members_as_percent_of_their_mean_size": 1.8}, "PBEsol against r²SCAN": {"on_each_member's_sign": {"agree": 26, "disagree": 0, "too_close_to_tell": 2}, "on_each_pair's_order": {"agree": 353, "disagree": 0, "too_close_to_tell": 25}, "mean_difference": 0.035, "mean_absolute_difference_as_percent_of_the_mean_size": 6.2, "mean_absolute_difference_in_changes_between_members_as_percent_of_their_mean_size": 5.9}}}]}